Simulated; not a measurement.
{"reaction": "Sc(MeCp)3 + CH3 → Sc(cyclo[C(CH2)CHCHCHCH])(MeCp)2 + CH4", "what": "Abstraction in the gas: CH3 takes H from C.", "abbreviations": {"MeCp": "methylcyclopentadienyl, C6H7"}, "about": "One reaction of two uncharged molecules in the gas. The first is a precursor for atomic layer or chemical vapour deposition, a fragment of one or the product of its earlier exchanges, and the other a co-reactant, etchant, by-product or radical that it may meet. Such reactions run where doses overlap, and are only analogues of those on a surface. The reaction was listed by rule, so the same pair may react faster in another way, and its molecules may never have been made. Each is taken as a monomer, though some, such as BH3 and many of Al's, dimerise. Formulas show which atoms are joined, and no multiple bonds.", "method": {"program": "PySCF 2.15.1, in Gaussian basis sets with density fitting. Elements beyond Kr have scalar-relativistic core potentials, and lighter ones no relativity.", "search": "The learned potential OrbMol-v2 searched each molecule's shapes, conformers and spins. It sought the path from random guesses with the bonds half made, and by drawing the free molecules together, and followed each saddle down on both sides. Isomers of one complex are taken to interconvert freely.", "structures": "The lowest few forms of each molecule and the lowest path's saddles were relaxed in ωB97X-D3(BJ), in def2-TZVP with def2-SVP on C and H. So were that path's intermediates, and the reactants' complex and the deepest one where the potential binds them by over 34 kJ/mol, in one whole spin. That functional also gave the harmonic vibrations (by finite differences), the dipoles, the Mayer bond orders and the Hirshfeld charges, whose free atoms are spherical, spin-restricted Hartree–Fock ones.", "energies": "Single points on those structures in def2-TZVPD, with no counterpoise correction. ωB97M-V is the main method, and each molecule has the spin that is lowest in it. Open shells are unrestricted, and so is a singlet saddle, pair's complex or molecule with a partly filled d shell, where ωB97X-D3(BJ) finds that lower. Those states were tested for stability only in that functional, from which the others start. The d⁰ molecules of Cr, Ru and Os were tested too, unless a doubt says otherwise, but are taken as open shells only where all four functionals prefer that by 8 kJ/mol or more, since exact exchange favours it. Other singlet molecules are restricted and untested. r²SCAN has no exact exchange, and usually puts barriers too low. Spin–orbit coupling is left out, but for the levels of free O, OH and halogen atoms, which are from separate first-order PBE0 runs in our DFT code.", "thermal_terms": "Ideal gases at 1 bar, of rigid rotors with unscaled harmonic vibrations, each in one conformer. The entropy of modes under about 100 cm⁻¹ is damped by Grimme's formula. All the methods share these terms.", "rates": "Transition-state theory from the free reactants over each saddle, with Eckart's tunnelling. That is in series with their meeting, as hard spheres 5 Å across, and with the products' parting, by detailed balance with such a meeting (or for a single product, with its falling apart at kT/h). They're forward rates, in the limit of high pressure, with any complex in a steady state. An error of 10 kJ/mol changes one eightfold at 300 °C. The shared entropies' error can be tenfold too, and isn't in the spread."}, "known_errors": ["Against measurements on small molecules, ωB97M-V missed three of our five marks. Its reaction enthalpies are off by 7 kJ/mol on average (8%) in 27 cases with no transition metal, which passed, and by 20 (24%) in 14 with one, which missed. Its 16 rates of abstraction are off threefold on average, which passed. Its 12 other rates are off twentyfold, and their changes between like cases by 106%, which missed. The worst are its only two of transition metals: Ti(NMe2)4 with NH3 is ten million times too slow, for no known reason, and Fe(CO)4 with H2, which changes spin, 20,000 times too fast. Its 20 activation energies are off by 7 kJ/mol (42%), which missed. In that order CCSD(T), which lacks that Ti case, is off by 6%, 16%, elevenfold, eightfold and 21%. Four more cases have no calculated rate. Nearly all the rates are of silanes and germanes, and none is of Mo, W, Ru, Rh or Ir, nor of an exchange between centres, a silylation, an addition to an oxo or a transfer of O.", "In 47 random cases with a rate, most of them small, a separate search from other random starts gave one over ten times higher in 1 (2%), by 300,000 times, and over ten times lower in 2.", "DFT refines only the potential's lowest saddle for a stage, unless that fails. "], "molecules": {"Sc(MeCp)3": {"spin": "singlet", "reacting_bonds": ["C–H 1.10 Å, order 0.96"], "charges_e": ["Sc +0.42", "C -0.11"], "dipole_D": 0.89, "symmetry_number": 3}, "CH3": {"spin": "doublet", "dipole_D": 0.0, "symmetry_number": 6}, "Sc(cyclo[C(CH2)CHCHCHCH])(MeCp)2": {"spin": "doublet", "charges_e": ["Sc +0.38"], "dipole_D": 1.67, "symmetry_number": 1}, "CH4": {"spin": "singlet", "reacting_bonds": ["C–H 1.10 Å, order 1.00"], "dipole_D": 0.0, "symmetry_number": 12}}, "reaction_enthalpy_at_298_K_kJ_mol": {"ωB97M-V": -89.1, "PW6B95-D3(BJ)": -93.1, "PBE0-D3(BJ)": -94.0, "r²SCAN-D4": -94.9, "range": "5.8 kJ/mol, 6% of their mean size", "signs": "agree"}, "of_which_zero_point_kJ_mol": 5.9, "reaction_entropy_at_298_K_J_mol_K": -7.9, "ωB97M-V_reaction_free_energy_at_1_bar_kJ_mol": {"100 °C": -86.3, "200 °C": -85.6, "300 °C": -84.9, "400 °C": -84.1}, "paths": [{"whole_spin": "doublet", "tries": 224, "path": "The lowest found. A lower one may exist.", "stages": [{"saddle_between": "the reactants' complex and the products' complex, by descents on the potential, whose saddle is like this one", "imaginary_mode_cm-1": "1716i", "enthalpy_over_the_free_reactants_at_298_K_kJ_mol": {"ωB97M-V": 37.9, "PW6B95-D3(BJ)": 25.6, "PBE0-D3(BJ)": 21.7, "r²SCAN-D4": 19.9, "range": "18.0 kJ/mol, 69% of their mean size", "signs": "agree"}, "of_which_zero_point_kJ_mol": -1.7, "entropy_at_298_K_J_mol_K": -139.9, "parting": ["C–H 1.29 Å, order 0.57"], "forming": ["C–H 1.42 Å, order 0.47"], "charge_on_the_first_reactants_atoms_e": 0.0, "spin_on_them": 0.47, "structure_Å": "Sc 0.00 0.00 0.00; C -2.71 -0.15 -2.34; H -3.60 0.34 -2.78; H -1.95 -0.22 -3.13; H -3.01 -1.17 -2.06; C -2.21 0.63 -1.15; C -2.59 0.46 0.20; H -3.26 -0.31 0.58; C -1.89 1.40 0.99; H -1.97 1.51 2.07; C -1.13 2.22 0.12; H -0.51 3.06 0.42; C -1.33 1.75 -1.20; H -0.90 2.16 -2.11; C 2.30 2.41 1.39; H 2.10 3.46 1.16; H 3.26 2.28 1.91; H 1.46 2.13 2.32; C 2.12 1.50 0.23; C 2.51 0.13 0.16; H 3.00 -0.42 0.96; C 2.20 -0.36 -1.13; H 2.40 -1.36 -1.51; C 1.59 0.70 -1.86; H 1.24 0.64 -2.89; C 1.58 1.84 -1.03; H 1.20 2.82 -1.30; C 0.05 -3.22 -1.62; H -0.63 -2.75 -2.35; H 1.08 -3.15 -2.02; H -0.21 -4.28 -1.56; C -0.06 -2.56 -0.27; C 0.98 -2.35 0.66; H 2.03 -2.57 0.49; C 0.44 -1.73 1.81; H 1.01 -1.44 2.70; C -0.96 -1.62 1.63; H -1.67 -1.22 2.35; C -1.26 -2.13 0.35; H -2.25 -2.21 -0.10; C 0.60 1.83 3.42; H 1.27 1.85 4.29; H 0.19 0.84 3.20; H -0.15 2.64 3.41"}], "lowest_complexes_found": [{"what": "the reactants' complex", "enthalpy_over_the_free_reactants_at_298_K_kJ_mol": {"ωB97M-V": -16.0, "PW6B95-D3(BJ)": -5.0, "PBE0-D3(BJ)": -10.7, "r²SCAN-D4": -10.0, "range": "11.0 kJ/mol, 106% of their mean size", "signs": "agree"}, "entropy_at_298_K_J_mol_K": -119.5, "parting": ["C–H 1.10 Å, order 0.94"], "forming": ["C–H 2.80 Å, order 0.00"], "other_bonds_between_the_two": ["Sc–C 2.23 Å, order 1.03"], "charge_on_the_first_reactants_atoms_e": 0.31, "spin_on_them": 0.99}]}], "rates": {"°C": [100, 200, 300, 400], "log10_rate_constant_cm3_per_molecule_and_s": {"ωB97M-V": [-18.1, -17.2, -16.6, -16.0], "PW6B95-D3(BJ)": [-16.5, -15.9, -15.5, -15.1], "PBE0-D3(BJ)": [-16.0, -15.5, -15.1, -14.8], "r²SCAN-D4": [-15.8, -15.3, -15.0, -14.7], "range": [2.3, 1.9, 1.6, 1.3]}, "ωB97M-V_log10_chance_per_collision": [-8.9, -8.1, -7.4, -6.9], "ωB97M-V_limited_at_300_°C_by": "a saddle", "ωB97M-V_tunnelling_factor_at_the_highest_saddle": [8.6, 3.5, 2.3, 1.8]}, "run_times": ["search over shapes, conformers and spins, with the learned potential OrbMol-v2, 2 runs (39 to 40 atoms): 339 to 461 s each on 16 vCPUs (AMD EPYC).", "ωB97X-D3(BJ) relaxations and vibrations, and single points in four functionals, in PySCF, 2 runs (39 to 40 atoms): 10,749 to 18,403 s each on 16 vCPUs (AMD EPYC).", "search over shapes, conformers and spins, with the learned potential OrbMol-v2, 2 runs (4 to 5 atoms): 9 to 13 s each on 4 vCPUs (AMD EPYC, Intel Xeon).", "ωB97X-D3(BJ) relaxations and vibrations, and single points in four functionals, in PySCF, 2 runs (4 to 5 atoms): 15 to 17 s each on 4 vCPUs (AMD EPYC).", "search for a reaction's path, with the learned potential OrbMol-v2 (44 atoms): 3,245 s on 16 vCPUs (AMD EPYC).", "ωB97X-D3(BJ) saddle search and vibrations, and single points in four functionals, in PySCF (44 atoms): 11,022 s on 32 vCPUs (AMD EPYC).", "ωB97X-D3(BJ) relaxation of a complex, its vibrations, and single points in four functionals, in PySCF (44 atoms): 21,987 s on 32 vCPUs (AMD EPYC).", "search for a reaction's path, with the learned potential OrbMol-v2 (44 atoms): 2,462 s on 32 vCPUs (AMD EPYC)."]}